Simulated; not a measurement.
{"material": "C2/m Lu₂Si₂O₇(010) on F-43m CdTe(110)", "family": "junctions of semiconductors and insulators", "design": {"substrate": "CdTe", "film": "Lu2Si2O7", "fit": 1}, "method": "One abrupt interface between two stoichiometric slabs in vacuum, at 0 K, with the film strained to the substrate. Indices are on the axes of each space group's standard setting. Each crystal was relaxed beforehand in r²SCAN+rVV10 in VASP. The learned potential PET-MAD ranked its faces and endings, and with D3 chose the arrangement, and but for magnetic metals and some other magnets set the film's thinning and inner displacements and each slab's far face, which DFT holds as they are. r²SCAN+rVV10 in our DFT code (PAW, 480 eV, dipole correction) relaxed up to 6 Å on each side of the interface, and the same atoms of each slab alone, for up to three pairs of endings. The values are those of the pair with the highest work of separation less the cost of its two cuts, which is the potential's less what the bare slabs gain in DFT. Band edges are those of the unstrained bulk crystals in HSE06, plus any spin–orbit shift from r²SCAN in VASP, lined up by the atoms' potentials in each slab's middle, and followed to the interface along any field there.", "check_against_measurements": {"summary": "The valence offsets were compared with published measurements on 103 pairs, whatever face was measured, and the conduction offsets on 40, many of them derived from measured gaps. They were 0.91 and 0.93 eV off (root mean square). Half of the valence offsets were within 0.38 eV, but 19 missed by over 1 eV, and the worst by 3.9 eV. Sorted afterwards, those with a face that is said to be made neutral by a partly filled plane, or with a warning of a field, did no better than predicting no change, and those with a gap of over 6 eV were about 1.2 eV off. The work and the dipole are unchecked. About a fifth of the library was added after this comparison: most of its magnets, ordered alloys and semimetals, every crystal of over 24 atoms, and those with Pr, Nd or a noble gas.", "properties": {"valence offset": {"bar": "missed, with a mean error in a change of 0.92 eV, against a bar of 0.35 and 1.76 for predicting no change", "least_change_taken_as_resolved": "0.95 eV"}, "conduction offset": {"bar": "missed, with a mean error in a change of 0.70 eV, against a bar of 0.35 and 1.42 for predicting no change", "least_change_taken_as_resolved": "0.95 eV"}}}, "known_limit": "Where our DFT code holds a lanthanide's 4f shell in the core, it uses pslibrary's PAW files with an added f projector. That projector was set by agreement with VASP, so a repeat in VASP isn't wholly independent. Our DFT code often warns that a k-mesh, which is shifted off Γ, lacks the crystal's symmetry. For 107 bulk crystals with that warning, the HSE06 gaps were within 0.1 eV of VASP's. Its effect on the slabs is untested.", "warnings": ["The 4f electrons of Lu are held in the core, as for a trivalent atom, by pslibrary's PAW files with an added f projector that was set by agreement with VASP.", "Nothing tests how far the two crystals would react in time, or whether this interface could be grown. Other faces, endings or oxygen contents can give very different values."], "caution": "Some of these results are doubtful; see the notes after them.", "substrate": {"formula": "CdTe", "space_group": "F-43m", "lattice_lengths_A": [6.527, 6.527, 6.527], "face": "(110)", "cells_in_the_ending": 1, "outer_planes_before_relaxing": "CdTe, CdTe at 2.3 Å", "on_the_relaxed_bare_face": "each element's outermost atom lies at a depth of 0.0 Å for Te and 0.8 Å for Cd", "hse06_gap_eV": 1.29, "r2scan_rvv10_gap_without_spin_orbit_coupling_eV": 1.17, "spin_orbit_coupling_included": true, "bare_ionisation_energy_eV": 5.45, "bare_electron_affinity_eV": 4.16}, "film": {"formula": "Lu2Si2O7", "space_group": "C2/m", "lattice_lengths_A": [6.701, 8.735, 4.699], "face": "(010)", "cells_in_the_ending": 1, "outer_planes_before_relaxing": "Lu, O₂ at 0.3 Å, Si₂O₃ at 1.7 Å", "on_the_relaxed_bare_face": "each element's outermost atom lies at a depth of 0.0 Å for Lu, 0.0 Å for O and 1.4 Å for Si", "note": "The lattice lengths are the unstrained crystal's, and the bare levels the strained film's.", "hse06_gap_eV": 6.72, "r2scan_rvv10_gap_without_spin_orbit_coupling_eV": 5.47, "spin_orbit_coupling_included": true, "bare_ionisation_energy_eV": 6.56, "bare_electron_affinity_eV": -0.17}, "fit": "3 cells of Lu₂Si₂O₇(010) on 3 of CdTe(110), with [001] along [1-10], in 90.4 Å² and 225 atoms; the film is strained by +0.3% and −2.5% in the plane and +1.5% along its normal", "values": {"valence_offset_eV": -2.97, "conduction_offset_eV": 2.46, "work_of_separation_J_per_m2": 0.69, "shortest_distance_across_A": 2.29, "interface_dipole_eV": -1.86, "alignment": "straddling (type I), with the lower conduction edge in CdTe and the higher valence edge in CdTe"}, "standard_errors": {}, "definitions": {"valence_offset_eV": "The film's valence edge less the substrate's.", "conduction_offset_eV": "The film's conduction edge less the substrate's.", "work_of_separation_J_per_m2": "The energy to part the interface into two relaxed slabs, with the film still strained.", "shortest_distance_across_A": "The shortest distance between an atom of the substrate and one of the film.", "interface_dipole_eV": "How far joining raises the film's levels against the substrate's, from where a common vacuum level puts them."}, "search": ["the learned potential PET-MAD, with D3's dispersion, relaxed 32 placings, and has a work of separation of 0.69 J/m² for this one", "CdTe ends, before relaxing and in one cell of its face, in CdTe, CdTe at 2.3 Å", "Lu₂Si₂O₇ ends, before relaxing and in one cell of its face, in Lu, O₂ at 0.3 Å, Si₂O₃ at 1.7 Å"], "other_endings": [], "bonding": "shortest distance across 2.29 Å (O–Cd, the film's atom first); contacts within 1.17 times their covalent radii and 0.7 Å of both atoms' shortest: O–Cd 6.6 per nm² at 2.29–2.42 Å, Lu–Te 3.3 per nm² at 2.98–3.11 Å", "structure": {"cell_A": [[4.615, 0.0, 0.0], [0.0, 19.581, 0.0], [0.0, 0.0, 57.6]], "symbols": "Cd Te Cd Te Cd Te Cd Te Cd Te Cd Te Cd Te Cd Te Cd Te Cd Te Cd Te Cd Te Cd Te Cd Te Cd Te Cd Te Cd Te Cd Te Cd Te Cd Te Cd Te Cd Te Cd Te Cd Te Cd Te Cd Te Cd Te Cd Te Cd Te Cd Te Lu O O Si Si O O O O O Lu Lu O O Si Si O O O O O Lu Lu O O Si Si O O O O O Lu Lu O O Si Si O O O O O Lu Lu O O Si Si O O O O O Lu Lu O O Si Si O O O O O Lu Lu O O Si Si O O O O O Lu Lu O O Si Si O O O O O Lu Lu O O Si Si O O O O O Lu Lu O O Si Si O O O O O Lu Lu O O Si Si O O O O O Lu Lu O O Si Si O O O O O Lu Lu O O Si Si O O O O O Lu Lu O O Si Si O O O O O Lu Lu O O Si Si O O O O O Lu", "substrate_atoms": 60, "positions_from_the_learned_potential_A": [[2.3, 3.73, 7.86], [4.61, 5.04, 7.06], [4.61, 19.51, 9.48], [2.3, 1.58, 9.6], [2.31, 3.26, 11.87], [0.0, 4.9, 11.87], [0.0, 6.53, 14.17], [2.31, 1.63, 14.17], [2.31, 3.26, 16.48], [0.0, 4.9, 16.48], [0.0, 0.0, 18.79], [2.31, 1.63, 18.79], [2.31, 3.26, 21.1], [0.0, 4.9, 21.1], [0.0, 0.0, 23.4], [2.31, 1.63, 23.4], [2.08, 3.39, 25.6], [4.4, 5.04, 25.78], [1.56, 19.58, 28.27], [3.54, 1.65, 27.32], [2.3, 10.26, 7.86], [4.61, 11.57, 7.06], [4.61, 6.46, 9.48], [2.3, 8.11, 9.6], [2.31, 9.79, 11.87], [0.0, 11.42, 11.87], [0.0, 13.05, 14.17], [2.31, 8.16, 14.17], [2.31, 9.79, 16.48], [0.0, 11.42, 16.48], [0.0, 6.53, 18.79], [2.31, 8.16, 18.79], [2.31, 9.79, 21.1], [0.0, 11.42, 21.1], [0.0, 6.53, 23.4], [2.31, 8.16, 23.4], [1.97, 9.98, 25.45], [4.3, 11.5, 25.84], [3.72, 6.56, 28.22], [1.44, 8.21, 27.6], [2.3, 16.79, 7.86], [4.61, 18.09, 7.06], [4.61, 12.99, 9.48], [2.3, 14.63, 9.6], [2.31, 16.32, 11.87], [0.0, 17.95, 11.87], [0.0, 19.58, 14.17], [2.31, 14.69, 14.17], [2.31, 16.32, 16.48], [0.0, 17.95, 16.48], [0.0, 13.05, 18.79], [2.31, 14.69, 18.79], [2.31, 16.32, 21.1], [0.0, 17.95, 21.1], [0.0, 13.05, 23.4], [2.31, 14.69, 23.4], [2.68, 16.46, 25.55], [0.41, 18.03, 25.98], [0.14, 13.04, 28.31], [2.39, 14.5, 27.54], [2.62, 3.25, 50.54], [4.12, 4.78, 50.53], [1.11, 1.72, 50.53], [0.33, 1.39, 49.17], [0.28, 5.1, 49.17], [1.08, 6.51, 49.14], [3.71, 2.45, 49.0], [1.52, 4.03, 49.0], [1.23, 1.49, 47.79], [4.0, 5.0, 47.79], [2.62, 3.24, 47.31], [3.39, 6.51, 46.35], [3.26, 1.69, 45.94], [1.97, 4.8, 45.94], [1.08, 4.68, 44.59], [4.16, 1.81, 44.59], [0.31, 3.24, 44.6], [4.48, 5.74, 44.59], [0.75, 0.75, 44.59], [1.98, 4.79, 43.24], [3.25, 1.7, 43.24], [3.39, 6.51, 42.89], [2.62, 3.24, 41.86], [4.02, 4.95, 41.51], [1.21, 1.53, 41.51], [0.31, 1.41, 40.16], [0.31, 5.08, 40.16], [1.08, 6.51, 40.16], [3.72, 2.47, 40.16], [1.52, 4.01, 40.16], [1.21, 1.53, 38.81], [4.02, 4.96, 38.81], [2.62, 3.24, 38.46], [3.39, 6.51, 37.43], [3.25, 1.69, 37.07], [1.98, 4.8, 37.08], [1.08, 4.68, 35.73], [4.16, 1.81, 35.73], [0.31, 3.24, 35.73], [4.48, 5.74, 35.72], [0.75, 0.75, 35.72], [1.96, 4.8, 34.37], [3.25, 1.72, 34.38], [3.4, 6.52, 34.01], [2.56, 3.26, 32.99], [3.94, 5.0, 32.51], [1.16, 1.51, 32.62], [0.29, 1.37, 31.25], [0.26, 5.12, 31.18], [1.07, 6.52, 31.3], [3.72, 2.5, 31.29], [1.44, 4.0, 31.23], [1.21, 1.52, 29.94], [4.03, 4.93, 29.78], [2.64, 3.18, 29.67], [1.08, 16.3, 50.54], [2.58, 17.83, 50.53], [4.19, 14.77, 50.53], [3.41, 14.44, 49.17], [3.36, 18.15, 49.17], [4.16, 19.56, 49.14], [2.17, 15.51, 49.0], [4.6, 17.09, 49.0], [4.31, 14.54, 47.79], [2.46, 18.05, 47.79], [1.08, 16.3, 47.31], [1.85, 19.56, 46.35], [1.72, 14.74, 45.94], [0.44, 17.85, 45.94], [4.15, 17.73, 44.59], [2.62, 14.87, 44.59], [3.39, 16.3, 44.6], [2.95, 18.79, 44.59], [3.83, 13.8, 44.59], [0.44, 17.85, 43.24], [1.71, 14.75, 43.24], [1.85, 19.56, 42.89], [1.08, 16.3, 41.86], [2.48, 18.01, 41.51], [4.29, 14.59, 41.51], [3.38, 14.47, 40.16], [3.39, 18.13, 40.16], [4.16, 19.56, 40.16], [2.18, 15.53, 40.16], [4.6, 17.06, 40.16], [4.29, 14.58, 38.81], [2.48, 18.01, 38.81], [1.08, 16.3, 38.46], [1.85, 19.56, 37.43], [1.72, 14.74, 37.07], [0.44, 17.85, 37.08], [4.15, 17.73, 35.73], [2.62, 14.87, 35.73], [3.39, 16.3, 35.73], [2.95, 18.79, 35.72], [3.83, 13.8, 35.72], [0.42, 17.85, 34.36], [1.71, 14.78, 34.38], [1.86, 19.55, 33.99], [1.02, 16.31, 32.96], [2.4, 18.04, 32.5], [4.21, 14.6, 32.68], [3.39, 14.43, 31.28], [3.29, 18.15, 31.13], [4.07, 19.57, 31.22], [2.21, 15.56, 31.25], [4.51, 17.06, 31.17], [4.43, 14.52, 30.06], [2.39, 17.99, 29.77], [1.09, 16.21, 29.61], [4.15, 9.77, 50.54], [1.05, 11.3, 50.53], [2.65, 8.24, 50.53], [1.87, 7.92, 49.17], [1.82, 11.63, 49.17], [2.62, 13.03, 49.14], [0.63, 8.98, 49.0], [3.06, 10.56, 49.0], [2.77, 8.02, 47.79], [0.92, 11.53, 47.79], [4.16, 9.77, 47.31], [0.31, 13.03, 46.35], [0.18, 8.22, 45.94], [3.51, 11.32, 45.94], [2.61, 11.2, 44.59], [1.08, 8.34, 44.59], [1.85, 9.77, 44.6], [1.41, 12.26, 44.59], [2.29, 7.27, 44.59], [3.52, 11.32, 43.24], [0.17, 8.22, 43.24], [0.31, 13.03, 42.89], [4.16, 9.77, 41.86], [0.95, 11.48, 41.51], [2.75, 8.06, 41.51], [1.85, 7.94, 40.16], [1.85, 11.6, 40.16], [2.62, 13.03, 40.16], [0.64, 9.0, 40.16], [3.06, 10.54, 40.16], [2.75, 8.06, 38.81], [0.94, 11.49, 38.81], [4.16, 9.77, 38.46], [0.31, 13.03, 37.43], [0.18, 8.22, 37.07], [3.52, 11.32, 37.08], [2.61, 11.2, 35.73], [1.08, 8.34, 35.73], [1.85, 9.77, 35.73], [1.41, 12.26, 35.72], [2.29, 7.27, 35.72], [3.51, 11.31, 34.37], [0.18, 8.24, 34.38], [0.32, 13.03, 33.99], [4.16, 9.78, 32.95], [0.92, 11.5, 32.52], [2.68, 8.1, 32.73], [1.93, 7.89, 31.3], [1.8, 11.61, 31.15], [2.57, 13.04, 31.27], [0.77, 9.04, 31.22], [3.04, 10.54, 31.16], [3.07, 7.89, 30.16], [0.9, 11.46, 29.79], [4.21, 9.65, 29.61]], "relaxed_positions_A": [[2.3, 3.73, 7.86], [4.61, 5.04, 7.06], [4.61, 19.51, 9.48], [2.3, 1.58, 9.6], [2.31, 3.26, 11.87], [0.0, 4.9, 11.87], [0.0, 6.53, 14.17], [2.31, 1.63, 14.17], [2.31, 3.26, 16.48], [0.0, 4.9, 16.48], [0.0, 0.0, 18.79], [2.31, 1.63, 18.79], [2.31, 3.26, 21.1], [0.0, 4.9, 21.1], [0.0, 0.0, 23.4], [2.31, 1.63, 23.4], [2.08, 3.38, 25.61], [4.4, 5.02, 25.79], [1.54, 19.59, 28.3], [3.54, 1.63, 27.33], [2.3, 10.26, 7.86], [4.61, 11.57, 7.06], [4.61, 6.46, 9.48], [2.3, 8.11, 9.6], [2.31, 9.79, 11.87], [0.0, 11.42, 11.87], [0.0, 13.05, 14.17], [2.31, 8.16, 14.17], [2.31, 9.79, 16.48], [0.0, 11.42, 16.48], [0.0, 6.53, 18.79], [2.31, 8.16, 18.79], [2.31, 9.79, 21.1], [0.0, 11.42, 21.1], [0.0, 6.53, 23.4], [2.31, 8.16, 23.4], [2.02, 9.96, 25.49], [4.35, 11.5, 25.83], [3.66, 6.57, 28.26], [1.38, 8.17, 27.59], [2.3, 16.79, 7.86], [4.61, 18.09, 7.06], [4.61, 12.99, 9.48], [2.3, 14.63, 9.6], [2.31, 16.32, 11.87], [0.0, 17.95, 11.87], [0.0, 19.58, 14.17], [2.31, 14.69, 14.17], [2.31, 16.32, 16.48], [0.0, 17.95, 16.48], [0.0, 13.05, 18.79], [2.31, 14.69, 18.79], [2.31, 16.32, 21.1], [0.0, 17.95, 21.1], [0.0, 13.05, 23.4], [2.31, 14.69, 23.4], [2.71, 16.44, 25.56], [0.43, 18.02, 25.96], [0.15, 13.05, 28.34], [2.4, 14.5, 27.56], [2.61, 3.26, 50.5], [4.12, 4.79, 50.49], [1.11, 1.72, 50.49], [0.33, 1.4, 49.13], [0.28, 5.11, 49.13], [1.08, 6.52, 49.1], [3.71, 2.46, 48.96], [1.52, 4.04, 48.96], [1.23, 1.5, 47.75], [4.0, 5.01, 47.75], [2.61, 3.25, 47.27], [3.38, 6.52, 46.31], [3.26, 1.7, 45.9], [1.97, 4.81, 45.9], [1.07, 4.68, 44.55], [4.16, 1.82, 44.55], [0.31, 3.25, 44.56], [4.48, 5.75, 44.55], [0.75, 0.76, 44.55], [1.98, 4.8, 43.2], [3.25, 1.71, 43.21], [3.38, 6.52, 42.85], [2.61, 3.25, 41.82], [4.02, 4.96, 41.47], [1.21, 1.54, 41.47], [0.3, 1.42, 40.12], [0.31, 5.08, 40.12], [1.08, 6.51, 40.13], [3.71, 2.48, 40.12], [1.51, 4.02, 40.12], [1.21, 1.54, 38.77], [4.02, 4.97, 38.77], [2.61, 3.25, 38.42], [3.38, 6.52, 37.39], [3.25, 1.7, 37.03], [1.98, 4.81, 37.04], [1.07, 4.68, 35.69], [4.16, 1.82, 35.69], [0.31, 3.25, 35.69], [4.48, 5.75, 35.68], [0.75, 0.76, 35.68], [1.97, 4.81, 34.34], [3.24, 1.72, 34.34], [3.39, 6.52, 33.99], [2.56, 3.26, 32.97], [3.94, 5.0, 32.53], [1.16, 1.53, 32.63], [0.29, 1.39, 31.26], [0.26, 5.13, 31.2], [1.07, 6.53, 31.29], [3.71, 2.51, 31.28], [1.45, 4.01, 31.24], [1.23, 1.55, 29.96], [4.02, 4.93, 29.81], [2.62, 3.2, 29.68], [1.07, 16.31, 50.5], [2.58, 17.84, 50.49], [4.18, 14.78, 50.49], [3.41, 14.45, 49.13], [3.36, 18.16, 49.13], [4.15, 19.57, 49.1], [2.17, 15.52, 48.96], [4.6, 17.1, 48.96], [4.31, 14.55, 47.75], [2.46, 18.06, 47.75], [1.08, 16.31, 47.27], [1.84, 19.57, 46.31], [1.72, 14.75, 45.9], [0.43, 17.86, 45.9], [4.15, 17.74, 44.55], [2.62, 14.87, 44.55], [3.39, 16.31, 44.56], [2.94, 18.8, 44.55], [3.82, 13.81, 44.55], [0.44, 17.85, 43.2], [1.71, 14.76, 43.21], [1.85, 19.57, 42.85], [1.08, 16.31, 41.82], [2.48, 18.02, 41.47], [4.29, 14.6, 41.47], [3.38, 14.48, 40.12], [3.39, 18.14, 40.12], [4.16, 19.57, 40.13], [2.17, 15.54, 40.12], [4.59, 17.07, 40.12], [4.29, 14.59, 38.77], [2.48, 18.02, 38.77], [1.08, 16.31, 38.42], [1.85, 19.57, 37.39], [1.71, 14.75, 37.03], [0.44, 17.86, 37.04], [4.15, 17.74, 35.69], [2.62, 14.87, 35.69], [3.39, 16.31, 35.69], [2.94, 18.8, 35.68], [3.82, 13.81, 35.68], [0.43, 17.86, 34.34], [1.7, 14.78, 34.35], [1.85, 19.56, 33.98], [1.02, 16.31, 32.95], [2.4, 18.04, 32.53], [4.22, 14.61, 32.69], [3.39, 14.45, 31.29], [3.3, 18.16, 31.16], [4.08, 19.58, 31.23], [2.21, 15.57, 31.27], [4.52, 17.07, 31.2], [4.43, 14.55, 30.07], [2.39, 17.99, 29.81], [1.08, 16.22, 29.65], [4.15, 9.78, 50.5], [1.04, 11.31, 50.49], [2.64, 8.25, 50.49], [1.87, 7.93, 49.13], [1.82, 11.64, 49.13], [2.62, 13.04, 49.1], [0.63, 8.99, 48.96], [3.06, 10.57, 48.96], [2.77, 8.03, 47.75], [0.92, 11.54, 47.75], [4.15, 9.78, 47.27], [0.31, 13.04, 46.31], [0.18, 8.23, 45.9], [3.51, 11.33, 45.9], [2.61, 11.21, 44.55], [1.08, 8.35, 44.55], [1.85, 9.78, 44.56], [1.4, 12.27, 44.55], [2.28, 7.28, 44.55], [3.52, 11.33, 43.2], [0.17, 8.23, 43.21], [0.31, 13.04, 42.85], [4.15, 9.78, 41.82], [0.94, 11.49, 41.47], [2.75, 8.07, 41.47], [1.84, 7.95, 40.12], [1.85, 11.61, 40.12], [2.62, 13.04, 40.13], [0.63, 9.01, 40.12], [3.05, 10.55, 40.12], [2.75, 8.06, 38.77], [0.94, 11.5, 38.77], [4.15, 9.78, 38.42], [0.31, 13.04, 37.39], [0.17, 8.23, 37.03], [3.52, 11.33, 37.04], [2.61, 11.21, 35.69], [1.08, 8.35, 35.69], [1.85, 9.78, 35.69], [1.4, 12.27, 35.68], [2.28, 7.28, 35.68], [3.52, 11.32, 34.34], [0.17, 8.25, 34.35], [0.32, 13.04, 33.98], [4.16, 9.79, 32.94], [0.91, 11.51, 32.55], [2.7, 8.11, 32.73], [1.93, 7.91, 31.3], [1.81, 11.62, 31.18], [2.58, 13.05, 31.27], [0.75, 9.05, 31.24], [3.04, 10.54, 31.19], [3.06, 7.94, 30.16], [0.9, 11.46, 29.83], [4.21, 9.67, 29.64]], "largest_force_eV_per_A": 0.036}, "notes_on_the_results": {"warnings": ["The joined cell has rearranged, moving an atom of Cd in CdTe by 1.6 Å, and another search could end elsewhere."]}, "run_times": ["structure search with the learned potential PET-MAD and D3 (225 atoms): 579 s on 16 vCPUs (Intel Xeon).", "r²SCAN+rVV10 potentials and edges of a bulk crystal in our DFT code (2 atoms): 4 s on 16 vCPUs (AMD EPYC).", "HSE06 band edges of a bulk crystal in our DFT code (2 atoms): 9 s on 16 vCPUs (AMD EPYC).", "r²SCAN+rVV10 potentials and edges of a bulk crystal in our DFT code (11 atoms): 4 s on 16 vCPUs (AMD EPYC).", "HSE06 band edges of a bulk crystal in our DFT code (11 atoms): 17 s on 16 vCPUs (AMD EPYC).", "r²SCAN+rVV10 relaxation of a slab in our DFT code (225 atoms): 5,062 s on 60 vCPUs (Intel Xeon).", "r²SCAN+rVV10 single point of a slab in our DFT code (225 atoms): 2,106 s on 60 vCPUs (Intel Xeon).", "r²SCAN+rVV10 relaxation of a slab in our DFT code (60 atoms): 68 s on 16 vCPUs (AMD EPYC).", "r²SCAN+rVV10 single point of a slab in our DFT code (60 atoms): 99 s on 16 vCPUs (AMD EPYC).", "r²SCAN+rVV10 relaxation of a slab in our DFT code (165 atoms): 1,060 s on 16 vCPUs (AMD EPYC).", "r²SCAN+rVV10 single point of a slab in our DFT code (165 atoms): 409 s on 16 vCPUs (AMD EPYC)."]}